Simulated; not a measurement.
{"material": "R3m InSe(0001) on Pnma YAlO₃(110)", "family": "junctions of semiconductors and insulators", "design": {"substrate": "YAlO3", "film": "InSe R3m", "fit": 1}, "method": "One abrupt interface between two stoichiometric slabs in vacuum, at 0 K, with the film strained to the substrate. Indices are on the axes of each space group's standard setting. Each crystal was relaxed beforehand in r²SCAN+rVV10 in VASP. The learned potential PET-MAD ranked its faces and endings, and with D3 chose the arrangement, and but for magnetic metals and some other magnets set the film's thinning and inner displacements and each slab's far face, which DFT holds as they are. r²SCAN+rVV10 in our DFT code (PAW, 480 eV, dipole correction) relaxed up to 6 Å on each side of the interface, and the same atoms of each slab alone, for up to three pairs of endings. The values are those of the pair with the highest work of separation less the cost of its two cuts, which is the potential's less what the bare slabs gain in DFT. Band edges are those of the unstrained bulk crystals in HSE06, plus any spin–orbit shift from r²SCAN in VASP, lined up by the atoms' potentials in each slab's middle, and followed to the interface along any field there.", "check_against_measurements": {"summary": "The valence offsets were compared with published measurements on 103 pairs, whatever face was measured, and the conduction offsets on 40, many of them derived from measured gaps. They were 0.91 and 0.93 eV off (root mean square). Half of the valence offsets were within 0.38 eV, but 19 missed by over 1 eV, and the worst by 3.9 eV. Sorted afterwards, those with a face that is said to be made neutral by a partly filled plane, or with a warning of a field, did no better than predicting no change, and those with a gap of over 6 eV were about 1.2 eV off. The work and the dipole are unchecked. About a fifth of the library was added after this comparison: most of its magnets, ordered alloys and semimetals, every crystal of over 24 atoms, and those with Pr, Nd or a noble gas.", "properties": {"valence offset": {"bar": "missed, with a mean error in a change of 0.92 eV, against a bar of 0.35 and 1.76 for predicting no change", "least_change_taken_as_resolved": "0.95 eV"}, "conduction offset": {"bar": "missed, with a mean error in a change of 0.70 eV, against a bar of 0.35 and 1.42 for predicting no change", "least_change_taken_as_resolved": "0.95 eV"}}}, "known_limit": "Our DFT code often warns that a k-mesh, which is shifted off Γ, lacks the crystal's symmetry. For 107 bulk crystals with that warning, the HSE06 gaps were within 0.1 eV of VASP's. Its effect on the slabs is untested.", "warnings": ["Nothing tests how far the two crystals would react in time, or whether this interface could be grown. Other faces, endings or oxygen contents can give very different values."], "caution": "Some of these results are doubtful; see the notes after them.", "substrate": {"formula": "YAlO3", "space_group": "Pnma", "lattice_lengths_A": [5.308, 7.359, 5.168], "face": "(110)", "cells_in_the_ending": 1, "outer_planes_before_relaxing": "O₂, YO at 0.4 Å, Al₂ at 1.2 Å, YO₂ at 2.0 Å (the cut goes through a plane of YO₅, and leaves it partly filled, with O₂)", "on_the_relaxed_bare_face": "each element's outermost atom lies at a depth of 0.0 Å for O, 0.2 Å for Y and 1.1 Å for Al", "hse06_gap_eV": 7.36, "r2scan_rvv10_gap_without_spin_orbit_coupling_eV": 6.24, "spin_orbit_coupling_included": true, "bare_ionisation_energy_eV": 7.78, "bare_electron_affinity_eV": 0.43}, "film": {"formula": "InSe", "space_group": "R3m", "lattice_lengths_A": [4.022, 4.022, 25.297], "face": "(0001)", "cells_in_the_ending": 1, "outer_planes_before_relaxing": "Se, In at 1.3 Å", "on_the_relaxed_bare_face": "each element's outermost atom lies at a depth of 0.0 Å for Se and 1.3 Å for In", "note": "The lattice lengths are the unstrained crystal's, and the bare levels the strained film's.", "hse06_gap_eV": 1.12, "r2scan_rvv10_gap_without_spin_orbit_coupling_eV": 0.8, "spin_orbit_coupling_included": true, "bare_ionisation_energy_eV": 5.64, "bare_electron_affinity_eV": 4.52}, "fit": "7 cells of InSe(0001) on 2 of YAlO₃(110), with [5-4-10] along [001], in 93.8 Å² and 264 atoms; the film is strained by −1.5% and −2.9% in the plane and +1.7% along its normal", "values": {"valence_offset_eV": 2.13, "conduction_offset_eV": -4.1, "work_of_separation_J_per_m2": 0.33, "shortest_distance_across_A": 3.04, "interface_dipole_eV": -0.01, "alignment": "straddling (type I), with the lower conduction edge in InSe and the higher valence edge in InSe"}, "standard_errors": {"work_of_separation_J_per_m2": 0.01, "valence_offset_eV": 0.14, "conduction_offset_eV": 0.14, "interface_dipole_eV": 0.06, "shortest_distance_across_A": 0.04}, "definitions": {"valence_offset_eV": "The film's valence edge less the substrate's.", "conduction_offset_eV": "The film's conduction edge less the substrate's.", "work_of_separation_J_per_m2": "The energy to part the interface into two relaxed slabs, with the film still strained.", "shortest_distance_across_A": "The shortest distance between an atom of the substrate and one of the film.", "interface_dipole_eV": "How far joining raises the film's levels against the substrate's, from where a common vacuum level puts them.", "standard_errors": "Rough allowances for tied endings, a field in a slab, charge in r²SCAN's bands or a semimetal's gap on the k-mesh. They aren't statistical, and leave out the method's own error."}, "search": ["the learned potential PET-MAD, with D3's dispersion, relaxed 64 placings of 2 pairs of endings, and has a work of separation of 0.41 J/m² for this one", "YAlO₃ ends, before relaxing and in one cell of its face, in O₂, YO at 0.4 Å, Al₂ at 1.2 Å, YO₂ at 2.0 Å (the cut goes through a plane of YO₅, and leaves it partly filled, with O₂)", "InSe ends, before relaxing and in one cell of its face, in Se, In at 1.3 Å"], "other_endings": ["in the same DFT with YAlO₃ ending in YO, O₂ at 0.5 Å, Al₂ at 1.3 Å, YO₂ at 2.1 Å (the cut goes through a plane of Y₂O₄, and leaves it partly filled, with YO₂), which ranks 0.02 J/m² behind: valence offset +1.84 eV, conduction offset −4.39 eV, dipole +0.11 eV and work of separation 0.36 J/m², with a bare ionisation energy of 7.37 eV for YAlO₃ and Se–Y nearest across (its joined cell's furthest atom, of O, moved 1.09 Å)", "another pair of endings ties with the first, in this ranking or in the potential's alone, so its values could have come first"], "bonding": "shortest distance across 3.04 Å (Se–Y, the film's atom first); contacts within 1.17 times their covalent radii and 0.7 Å of both atoms' shortest: Se–Y 2.1 per nm² at 3.04–3.08 Å", "structure": {"cell_A": [[-10.336, 0.0, 0.0], [-5.168, -9.073, 0.0], [0.0, 0.0, 57.6]], "symbols": "O O Y O Al Al O Y O O O O Y O Al Al O Y O O O O Y O Al Al O Y O O O O Y O Al Al O Y O O O O Y O Al Al O Y O O O O Y O Al Al O Y O O O O Y O Al Al O Y O O O O Y O Al Al O Y O O O O Y O Al Al O Y O O O O Y O Al Al O Y O O O O Y O Al Al O Y O O O O Y O Al Al O Y O O O O Y O Al Al O Y O O O O Y O Al Al O Y O O O O Y O Al Al O Y O O O O Y O Al Al O Y O O O O Y O Al Al O Y O O O O Y O Al Al O Y O O Se In In Se Se In In Se Se In In Se Se In In Se Se In In Se Se In In Se Se In In Se Se In In Se Se In In Se Se In In Se Se In In Se Se In In Se Se In In Se Se In In Se Se In In Se Se In In Se Se In In Se Se In In Se Se In In Se Se In In Se Se In In Se", "substrate_atoms": 180, "positions_from_the_learned_potential_A": [[-8.19, -2.53, 6.62], [-6.03, -0.74, 6.83], [-5.12, -2.72, 6.83], [-6.15, -4.77, 6.86], [-10.29, -5.63, 7.93], [-7.55, -1.29, 7.71], [-8.96, -6.73, 8.18], [-10.33, -8.65, 8.5], [-9.73, -4.12, 8.7], [-6.6, -2.41, 8.81], [-9.23, -1.51, 8.78], [-7.38, -8.84, 8.82], [-7.56, -4.38, 8.74], [-6.28, -6.39, 9.06], [-7.82, -7.27, 9.74], [-10.27, -2.73, 9.87], [-9.3, -8.15, 10.51], [-7.81, -1.06, 10.69], [-8.21, -5.68, 10.68], [-6.19, -3.94, 10.88], [-8.8, -3.06, 10.96], [-5.6, -1.3, 11.0], [-5.25, -5.96, 11.15], [-6.71, -7.91, 11.25], [-10.34, -8.83, 11.96], [-7.75, -4.28, 11.91], [-8.82, -0.66, 12.67], [-10.28, -2.64, 12.82], [-9.91, -7.27, 12.95], [-6.69, -5.47, 13.04], [-9.27, -4.68, 13.05], [-7.32, -2.87, 13.13], [-7.69, -7.5, 13.27], [-6.23, -0.41, 13.42], [-7.75, -1.31, 14.12], [-10.34, -5.85, 14.12], [-9.27, -2.21, 14.82], [-7.81, -4.19, 14.97], [-8.18, -8.83, 15.11], [-6.23, -7.02, 15.19], [-8.82, -6.23, 15.2], [-5.6, -4.42, 15.29], [-5.23, -9.05, 15.42], [-6.69, -1.96, 15.57], [-10.34, -2.86, 16.27], [-7.75, -7.4, 16.27], [-8.82, -3.77, 16.97], [-10.28, -5.75, 17.12], [-9.91, -1.31, 17.26], [-6.69, -8.57, 17.35], [-9.27, -7.78, 17.35], [-7.32, -5.97, 17.44], [-7.69, -1.53, 17.57], [-6.23, -3.51, 17.72], [-7.75, -4.42, 18.42], [-10.34, -8.95, 18.42], [-9.27, -5.32, 19.13], [-7.81, -7.3, 19.28], [-8.18, -2.86, 19.41], [-6.23, -1.05, 19.5], [-8.82, -0.26, 19.5], [-5.6, -7.53, 19.59], [-5.23, -3.08, 19.73], [-6.69, -5.06, 19.88], [-10.33, -5.97, 20.58], [-7.75, -1.44, 20.63], [-8.79, -6.89, 21.29], [-10.25, -8.84, 21.4], [-9.9, -4.43, 21.54], [-6.71, -2.66, 21.6], [-9.31, -1.79, 21.65], [-7.29, -0.04, 21.86], [-7.69, -4.67, 21.85], [-6.19, -6.66, 22.05], [-7.68, -7.54, 22.81], [-10.41, -3.0, 22.68], [-9.23, -8.4, 23.49], [-7.94, -1.37, 23.78], [-8.12, -5.96, 23.73], [-6.28, -4.22, 23.76], [-8.91, -3.33, 23.71], [-5.77, -1.59, 23.85], [-5.18, -6.14, 24.08], [-6.54, -8.08, 24.41], [-5.23, -0.07, 24.61], [-7.96, -4.44, 24.81], [-9.3, -0.95, 25.67], [-10.33, -2.97, 25.76], [-9.49, -4.98, 25.69], [-7.35, -3.17, 25.88], [-3.02, -2.53, 6.62], [-0.86, -0.74, 6.83], [-10.29, -2.72, 6.83], [-11.32, -4.77, 6.86], [-5.12, -5.63, 7.93], [-2.38, -1.29, 7.71], [-14.12, -6.73, 8.18], [-5.16, -8.65, 8.5], [-4.56, -4.12, 8.7], [-1.43, -2.41, 8.81], [-4.06, -1.51, 8.78], [-12.54, -8.84, 8.82], [-12.73, -4.38, 8.74], [-11.45, -6.39, 9.06], [-12.99, -7.27, 9.74], [-5.1, -2.73, 9.87], [-14.47, -8.15, 10.51], [-2.65, -1.06, 10.69], [-13.38, -5.68, 10.68], [-11.36, -3.94, 10.88], [-3.64, -3.06, 10.96], [-10.77, -1.3, 11.0], [-10.41, -5.96, 11.15], [-11.88, -7.91, 11.25], [-5.17, -8.83, 11.96], [-2.59, -4.28, 11.91], [-3.65, -0.66, 12.67], [-5.11, -2.64, 12.82], [-4.74, -7.27, 12.95], [-11.85, -5.47, 13.04], [-4.1, -4.68, 13.05], [-2.15, -2.87, 13.13], [-12.86, -7.5, 13.27], [-1.07, -0.41, 13.42], [-2.58, -1.31, 14.12], [-5.17, -5.85, 14.12], [-4.1, -2.21, 14.82], [-2.64, -4.19, 14.97], [-13.35, -8.83, 15.11], [-11.4, -7.02, 15.19], [-3.65, -6.23, 15.2], [-10.77, -4.42, 15.29], [-10.4, -9.05, 15.42], [-1.52, -1.96, 15.57], [-5.17, -2.86, 16.27], [-12.92, -7.4, 16.27], [-3.65, -3.77, 16.97], [-5.11, -5.75, 17.12], [-4.74, -1.31, 17.26], [-11.85, -8.57, 17.35], [-14.44, -7.78, 17.35], [-12.49, -5.97, 17.44], [-2.52, -1.53, 17.57], [-11.4, -3.51, 17.72], [-2.58, -4.42, 18.42], [-5.17, -8.95, 18.42], [-4.1, -5.32, 19.13], [-12.98, -7.3, 19.28], [-3.01, -2.86, 19.41], [-1.07, -1.05, 19.5], [-3.65, -0.26, 19.5], [-10.77, -7.53, 19.59], [-10.4, -3.08, 19.73], [-11.85, -5.06, 19.88], [-5.16, -5.98, 20.59], [-2.59, -1.45, 20.65], [-13.96, -6.89, 21.28], [-5.1, -8.84, 21.4], [-4.75, -4.42, 21.54], [-11.86, -2.67, 21.57], [-4.17, -1.8, 21.62], [-2.13, -0.05, 21.87], [-12.87, -4.66, 21.84], [-11.37, -6.65, 22.03], [-12.86, -7.52, 22.8], [-5.23, -2.98, 22.68], [-14.39, -8.4, 23.47], [-2.74, -1.35, 23.96], [-13.32, -5.93, 23.72], [-11.46, -4.23, 23.75], [-3.73, -3.29, 23.68], [-10.9, -1.58, 23.82], [-10.35, -6.15, 24.04], [-11.73, -8.05, 24.37], [-10.35, -0.09, 24.61], [-2.78, -4.37, 24.79], [-4.2, -0.91, 25.71], [-5.24, -2.96, 25.76], [-4.27, -4.91, 25.7], [-2.15, -2.99, 25.76], [-7.05, -3.78, 50.98], [-4.83, -4.22, 49.66], [-4.82, -4.22, 46.88], [-11.48, -8.97, 45.56], [-4.83, -4.21, 42.41], [-5.56, -2.06, 41.09], [-5.56, -2.06, 38.31], [-4.83, -4.21, 36.99], [-5.57, -2.05, 33.84], [-3.33, -2.49, 32.53], [-4.09, -6.38, 29.72], [-5.52, -2.06, 28.6], [-7.79, -7.66, 50.98], [-5.56, -8.1, 49.66], [-5.56, -8.11, 46.88], [-7.05, -3.78, 45.56], [-5.57, -8.1, 42.41], [-6.3, -5.95, 41.09], [-6.3, -5.95, 38.31], [-5.57, -8.1, 36.99], [-6.31, -5.94, 33.84], [-4.08, -6.38, 32.51], [-9.99, -1.07, 29.77], [-6.3, -5.94, 28.33], [-10.74, -5.07, 50.98], [-8.52, -5.51, 49.66], [-8.51, -5.52, 46.88], [-10.0, -1.19, 45.56], [-8.52, -5.51, 42.41], [-9.25, -3.35, 41.09], [-9.25, -3.36, 38.31], [-8.52, -5.51, 36.99], [-9.26, -3.35, 33.84], [-7.04, -3.8, 32.54], [-7.78, -7.67, 29.67], [-9.29, -3.3, 28.59], [-11.48, -8.96, 50.98], [-4.09, -0.33, 49.66], [-4.08, -0.33, 46.88], [-10.74, -5.08, 45.56], [-4.09, -0.32, 42.41], [-9.99, -7.24, 41.09], [-9.99, -7.24, 38.31], [-4.09, -0.32, 36.99], [-10.0, -7.24, 33.84], [-7.77, -7.68, 32.5], [-3.19, -2.49, 29.75], [-9.99, -7.23, 28.33], [-4.1, -6.37, 50.98], [-12.21, -6.81, 49.66], [-12.21, -6.81, 46.88], [-3.36, -2.48, 45.56], [-12.21, -6.81, 42.41], [-12.94, -4.65, 41.09], [-12.94, -4.65, 38.31], [-12.21, -6.81, 36.99], [-12.95, -4.64, 33.84], [-10.72, -5.09, 32.54], [-11.47, -8.86, 29.74], [-12.92, -4.67, 28.43], [-10.0, -1.18, 50.98], [-7.78, -1.62, 49.66], [-7.78, -1.63, 46.88], [-4.09, -6.37, 45.56], [-7.78, -1.62, 42.41], [-13.68, -8.54, 41.09], [-13.68, -8.54, 38.31], [-7.78, -1.62, 36.99], [-13.69, -8.53, 33.84], [-11.46, -8.97, 32.53], [-7.01, -3.87, 29.76], [-13.67, -8.5, 28.37], [-3.36, -2.48, 50.98], [-11.47, -2.92, 49.66], [-11.47, -2.92, 46.88], [-7.78, -7.67, 45.56], [-11.47, -2.92, 42.41], [-1.87, -0.76, 41.09], [-1.87, -0.76, 38.31], [-11.48, -2.92, 36.99], [-1.88, -0.76, 33.84], [-9.99, -1.19, 32.53], [-10.73, -5.15, 29.77], [-1.84, -0.74, 28.34]], "relaxed_positions_A": [[-8.19, -2.53, 6.62], [-6.03, -0.74, 6.83], [-5.12, -2.72, 6.83], [-6.15, -4.77, 6.86], [-10.29, -5.63, 7.93], [-7.55, -1.29, 7.71], [-8.96, -6.73, 8.18], [-10.33, -8.65, 8.5], [-9.73, -4.12, 8.7], [-6.6, -2.41, 8.81], [-9.23, -1.51, 8.78], [-7.38, -8.84, 8.82], [-7.56, -4.38, 8.74], [-6.28, -6.39, 9.06], [-7.82, -7.27, 9.74], [-10.27, -2.73, 9.87], [-9.3, -8.15, 10.51], [-7.81, -1.06, 10.69], [-8.21, -5.68, 10.68], [-6.19, -3.94, 10.88], [-8.8, -3.06, 10.96], [-5.6, -1.3, 11.0], [-5.25, -5.96, 11.15], [-6.71, -7.91, 11.25], [-10.34, -8.83, 11.96], [-7.75, -4.28, 11.91], [-8.82, -0.66, 12.67], [-10.28, -2.64, 12.82], [-9.91, -7.27, 12.95], [-6.69, -5.47, 13.04], [-9.27, -4.68, 13.05], [-7.32, -2.87, 13.13], [-7.69, -7.5, 13.27], [-6.23, -0.41, 13.42], [-7.75, -1.31, 14.12], [-10.34, -5.85, 14.12], [-9.27, -2.21, 14.82], [-7.81, -4.19, 14.97], [-8.18, -8.83, 15.11], [-6.23, -7.02, 15.19], [-8.82, -6.23, 15.2], [-5.6, -4.42, 15.29], [-5.23, -9.05, 15.42], [-6.69, -1.96, 15.57], [-10.34, -2.86, 16.27], [-7.75, -7.4, 16.27], [-8.82, -3.77, 16.97], [-10.28, -5.75, 17.12], [-9.91, -1.31, 17.26], [-6.69, -8.57, 17.35], [-9.27, -7.78, 17.35], [-7.32, -5.97, 17.44], [-7.69, -1.53, 17.57], [-6.23, -3.51, 17.72], [-7.75, -4.42, 18.42], [-10.34, -8.95, 18.42], [-9.27, -5.32, 19.13], [-7.81, -7.3, 19.28], [-8.18, -2.86, 19.41], [-6.23, -1.05, 19.5], [-8.82, -0.26, 19.5], [-5.6, -7.53, 19.59], [-5.23, -3.08, 19.73], [-6.69, -5.06, 19.88], [-10.33, -5.97, 20.58], [-7.75, -1.44, 20.61], [-8.8, -6.89, 21.3], [-10.25, -8.84, 21.39], [-9.9, -4.43, 21.56], [-6.72, -2.65, 21.61], [-9.3, -1.79, 21.67], [-7.29, -0.04, 21.85], [-7.69, -4.68, 21.86], [-6.2, -6.66, 22.04], [-7.68, -7.54, 22.81], [-10.41, -3.0, 22.68], [-9.22, -8.41, 23.49], [-7.94, -1.35, 23.72], [-8.12, -5.97, 23.74], [-6.28, -4.22, 23.76], [-8.9, -3.33, 23.74], [-5.78, -1.6, 23.85], [-5.17, -6.14, 24.05], [-6.53, -8.08, 24.39], [-5.23, -0.08, 24.61], [-7.97, -4.46, 24.83], [-9.31, -0.96, 25.67], [-10.34, -2.98, 25.73], [-9.51, -5.0, 25.69], [-7.32, -3.28, 25.97], [-3.02, -2.53, 6.62], [-0.86, -0.74, 6.83], [-10.29, -2.72, 6.83], [-11.32, -4.77, 6.86], [-5.12, -5.63, 7.93], [-2.38, -1.29, 7.71], [-14.12, -6.73, 8.18], [-5.16, -8.65, 8.5], [-4.56, -4.12, 8.7], [-1.43, -2.41, 8.81], [-4.06, -1.51, 8.78], [-12.54, -8.84, 8.82], [-12.73, -4.38, 8.74], [-11.45, -6.39, 9.06], [-12.99, -7.27, 9.74], [-5.1, -2.73, 9.87], [-14.47, -8.15, 10.51], [-2.65, -1.06, 10.69], [-13.38, -5.68, 10.68], [-11.36, -3.94, 10.88], [-3.64, -3.06, 10.96], [-10.77, -1.3, 11.0], [-10.41, -5.96, 11.15], [-11.88, -7.91, 11.25], [-5.17, -8.83, 11.96], [-2.59, -4.28, 11.91], [-3.65, -0.66, 12.67], [-5.11, -2.64, 12.82], [-4.74, -7.27, 12.95], [-11.85, -5.47, 13.04], [-4.1, -4.68, 13.05], [-2.15, -2.87, 13.13], [-12.86, -7.5, 13.27], [-1.07, -0.41, 13.42], [-2.58, -1.31, 14.12], [-5.17, -5.85, 14.12], [-4.1, -2.21, 14.82], [-2.64, -4.19, 14.97], [-13.35, -8.83, 15.11], [-11.4, -7.02, 15.19], [-3.65, -6.23, 15.2], [-10.77, -4.42, 15.29], [-10.4, -9.05, 15.42], [-1.52, -1.96, 15.57], [-5.17, -2.86, 16.27], [-12.92, -7.4, 16.27], [-3.65, -3.77, 16.97], [-5.11, -5.75, 17.12], [-4.74, -1.31, 17.26], [-11.85, -8.57, 17.35], [-14.44, -7.78, 17.35], [-12.49, -5.97, 17.44], [-2.52, -1.53, 17.57], [-11.4, -3.51, 17.72], [-2.58, -4.42, 18.42], [-5.17, -8.95, 18.42], [-4.1, -5.32, 19.13], [-12.98, -7.3, 19.28], [-3.01, -2.86, 19.41], [-1.07, -1.05, 19.5], [-3.65, -0.26, 19.5], [-10.77, -7.53, 19.59], [-10.4, -3.08, 19.73], [-11.85, -5.06, 19.88], [-5.16, -5.97, 20.58], [-2.59, -1.45, 20.64], [-13.97, -6.89, 21.29], [-5.11, -8.84, 21.39], [-4.76, -4.43, 21.55], [-11.86, -2.67, 21.58], [-4.16, -1.8, 21.64], [-2.13, -0.05, 21.87], [-12.88, -4.66, 21.83], [-11.38, -6.65, 22.02], [-12.86, -7.52, 22.79], [-5.24, -2.99, 22.68], [-14.38, -8.39, 23.47], [-2.75, -1.35, 23.9], [-13.3, -5.94, 23.71], [-11.46, -4.22, 23.75], [-3.74, -3.3, 23.7], [-10.91, -1.58, 23.82], [-10.35, -6.16, 24.02], [-11.72, -8.06, 24.35], [-10.35, -0.09, 24.6], [-2.78, -4.39, 24.79], [-4.2, -0.93, 25.71], [-5.23, -2.99, 25.74], [-4.26, -4.95, 25.7], [-2.16, -3.04, 25.8], [-7.04, -3.78, 51.02], [-4.82, -4.22, 49.7], [-4.81, -4.22, 46.91], [-11.47, -8.97, 45.59], [-4.82, -4.22, 42.44], [-5.55, -2.06, 41.12], [-5.55, -2.06, 38.34], [-4.82, -4.22, 37.02], [-5.56, -2.06, 33.87], [-3.32, -2.5, 32.56], [-4.07, -6.4, 29.75], [-5.53, -2.05, 28.62], [-7.78, -7.67, 51.02], [-5.55, -8.11, 49.7], [-5.55, -8.11, 46.91], [-7.04, -3.79, 45.59], [-5.56, -8.11, 42.44], [-6.29, -5.95, 41.12], [-6.29, -5.95, 38.34], [-5.56, -8.11, 37.02], [-6.3, -5.95, 33.87], [-4.08, -6.39, 32.54], [-9.98, -1.1, 29.8], [-6.3, -5.96, 28.4], [-10.73, -5.08, 51.02], [-8.51, -5.52, 49.7], [-8.5, -5.52, 46.91], [-9.99, -1.19, 45.59], [-8.51, -5.51, 42.44], [-9.24, -3.36, 41.12], [-9.24, -3.36, 38.34], [-8.51, -5.51, 37.02], [-9.25, -3.35, 33.87], [-7.03, -3.8, 32.56], [-7.77, -7.68, 29.73], [-9.28, -3.32, 28.6], [-11.47, -8.97, 51.02], [-4.08, -0.33, 49.7], [-4.07, -0.34, 46.91], [-10.73, -5.08, 45.59], [-4.08, -0.33, 42.44], [-9.98, -7.25, 41.12], [-9.98, -7.25, 38.34], [-4.08, -0.33, 37.02], [-9.99, -7.24, 33.87], [-7.76, -7.68, 32.54], [-3.22, -2.5, 29.78], [-9.98, -7.23, 28.4], [-4.09, -6.37, 51.02], [-12.2, -6.81, 49.7], [-12.19, -6.82, 46.91], [-3.34, -2.49, 45.59], [-12.2, -6.81, 42.44], [-12.93, -4.65, 41.12], [-12.93, -4.66, 38.34], [-12.2, -6.81, 37.02], [-12.94, -4.65, 33.87], [-10.71, -5.1, 32.57], [-11.47, -8.87, 29.78], [-12.93, -4.67, 28.46], [-9.99, -1.19, 51.02], [-7.77, -1.63, 49.7], [-7.77, -1.63, 46.91], [-4.08, -6.38, 45.59], [-7.77, -1.62, 42.44], [-13.67, -8.54, 41.12], [-13.67, -8.54, 38.34], [-7.77, -1.63, 37.02], [-13.68, -8.54, 33.87], [-11.45, -8.97, 32.56], [-7.01, -3.86, 29.78], [-13.66, -8.52, 28.4], [-3.35, -2.48, 51.02], [-11.46, -2.92, 49.7], [-11.46, -2.93, 46.91], [-7.77, -7.67, 45.59], [-11.46, -2.92, 42.44], [-1.86, -0.77, 41.12], [-1.86, -0.77, 38.34], [-11.47, -2.92, 37.02], [-1.87, -0.76, 33.87], [-9.98, -1.19, 32.56], [-10.74, -5.13, 29.8], [-1.84, -0.75, 28.4]], "largest_force_eV_per_A": 0.076}, "notes_on_the_results": {"warnings": ["YAlO₃'s bare levels, and so the dipole, are those of its partly filled plane, and may be far from a real surface's. So may the line-up, where the crystals hardly bond."]}, "run_times": ["structure search with the learned potential PET-MAD and D3 (264 atoms): 1,097 s on 16 vCPUs (AMD EPYC).", "r²SCAN+rVV10 potentials and edges of a bulk crystal in our DFT code, 2 runs (4 to 20 atoms): 8 to 11 s each on 16 vCPUs (AMD EPYC, Intel Xeon).", "HSE06 band edges of a bulk crystal in our DFT code, 2 runs (4 to 20 atoms): 8 to 13 s each on 16 vCPUs (AMD EPYC).", "r²SCAN+rVV10 relaxation of a slab in our DFT code, 5 runs (84 to 264 atoms): 65 to 2,745 s each on 16 vCPUs (Intel Xeon).", "r²SCAN+rVV10 single point of a slab in our DFT code, 2 runs (264 atoms): 498 to 800 s each on 60 vCPUs (Intel Xeon).", "r²SCAN+rVV10 single point of a slab in our DFT code, 3 runs (84 to 180 atoms): 196 to 436 s each on 16 vCPUs (Intel Xeon)."]}